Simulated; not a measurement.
{"material": "P4/mmm TiAl(110) on P-3m1 SrZn₂P₂(10-11)", "family": "metals on semiconductors and insulators", "design": {"substrate": "SrZn2P2", "film": "TiAl", "fit": 1}, "method": "One abrupt interface between two stoichiometric slabs in vacuum, at 0 K, with the film strained to the substrate. Indices are on the axes of each space group's standard setting. Each crystal was relaxed beforehand in r²SCAN+rVV10 in VASP. The learned potential PET-MAD ranked its faces and endings, and with D3 chose the arrangement, and but for magnetic metals and some other magnets set the film's thinning and inner displacements and each slab's far face, which DFT holds as they are. r²SCAN+rVV10 in our DFT code (PAW, 480 eV, dipole correction) relaxed up to 6 Å on each side of the interface, and the same atoms of each slab alone, for up to three pairs of endings. The values are those of the pair with the highest work of separation less the cost of its two cuts, which is the potential's less what the bare slabs gain in DFT. Band edges are those of the unstrained bulk crystals in HSE06, plus any spin–orbit shift from r²SCAN in VASP, lined up by the atoms' potentials in each slab's middle, and followed to the interface along any field there.", "check_against_measurements": {"summary": "The barriers were compared with published measurements on 249 pairs, whatever face was measured and with a pair's two barriers related by its measured gap, and were 0.45 eV off for electrons and 0.53 for holes (root mean square), with the largest misses on wide gaps. Their differences between two substrates under one metal beat predicting none, though for electrons only narrowly without the gaps of over 5 eV, but those between two metals on one substrate didn't: they were 0.44 eV off against 0.38, though 70% of those measured at 0.2 eV or more had the right sign. The works were compared with those of 62 pairs, mostly from liquid drops on ceramics or glass and then raised by 28% (the median by which the solid metals' calculated surface energies exceed their liquids' measured surface tensions), and were 0.76 J/m² too high on average, most of all on nitrides, SiC and diamond, and their differences were worse than predicting none (1.04 against 0.54 J/m²). The dipole is unchecked. Where two metals' barriers were calculated to differ by 0.65 eV or more, the measured difference was typically a third of that, so a ranking of metals is the calculation's, and may not hold in real contacts. The 25 electron barriers that were calculated at 0.6 eV or less, with 1.5 eV or more for holes, were 0.5 eV too low on average. About a fifth of the library was added after this comparison: most of its magnets, ordered alloys and semimetals, every crystal of over 24 atoms, and those with Pr, Nd or a noble gas. Eleven electron barriers with those metals, seven of them Cr's, were then 0.77 eV off, or 0.43 without Cr on BN, which was 2.2 eV too low. Three more were stopped unfinished.", "properties": {"electron barrier": {"bar": "missed, with an error in a change of substrate of 0.63 eV, against a bar of 0.40 and 1.31 for predicting no change", "least_change_taken_as_resolved": "0.65 eV"}, "hole barrier": {"bar": "missed, with an error in a change of substrate of 0.80 eV, against a bar of 0.40 and 1.71 for predicting no change", "least_change_taken_as_resolved": "0.8 eV"}}, "failed": {"a barrier's change between two metals on one substrate": "an error of 0.44 eV, against a bar of 0.40 and 0.38 for predicting no change", "work of separation": "an error in a change of 1.04 J/m², against a bar of 0.45 and 0.54 for predicting no change"}}, "known_limit": "Against measurements of liquid metals on crystals with a gap, this method's works of separation did worse than predicting no change. They are those of ideal, clean faces, and can be many times the measured ones, above all on diamond, SiC and nitrides.", "warnings": ["Nothing tests how far the two crystals would react in time, or whether this interface could be grown. Other faces, endings or oxygen contents can give very different values."], "substrate": {"formula": "SrZn2P2", "space_group": "P-3m1", "lattice_lengths_A": [4.068, 4.068, 7.079], "face": "(10-11)", "cells_in_the_ending": 1, "outer_planes_before_relaxing": "Zn, SrP at 0.8 Å, P at 1.1 Å, Zn at 1.9 Å", "on_the_relaxed_bare_face": "each element's outermost atom lies at a depth of 0.0 Å for Zn, 0.1 Å for P and 0.3 Å for Sr", "hse06_gap_eV": 1.45, "r2scan_rvv10_gap_without_spin_orbit_coupling_eV": 1.05, "spin_orbit_coupling_included": true, "bare_ionisation_energy_eV": 3.99, "bare_electron_affinity_eV": 2.54}, "film": {"formula": "TiAl", "space_group": "P4/mmm", "lattice_lengths_A": [2.806, 2.806, 4.061], "face": "(110)", "cells_in_the_ending": 1, "outer_planes_before_relaxing": "TiAl, TiAl at 2.0 Å", "on_the_relaxed_bare_face": "each element's outermost atom lies at a depth of 0.0 Å for Al and 0.0 Å for Ti", "note": "The lattice lengths are the unstrained crystal's, and the bare levels the strained film's.", "bare_work_function_eV": 4.19}, "fit": "4 cells of TiAl(110) on 2 of SrZn₂P₂(10-11), with [001] along [1-210], in 64.3 Å² and 118 atoms; the film is strained by +0.2% and −0.4% in the plane and +0.2% along its normal", "values": {"electron_barrier_eV": 0.51, "hole_barrier_eV": 0.94, "work_of_separation_J_per_m2": 1.34, "shortest_distance_across_A": 2.43, "interface_dipole_eV": 1.14}, "standard_errors": {}, "definitions": {"electron_barrier_eV": "The substrate's conduction edge less the Fermi level.", "hole_barrier_eV": "The Fermi level less the substrate's valence edge.", "work_of_separation_J_per_m2": "The energy to part the interface into two relaxed slabs, with the film still strained.", "shortest_distance_across_A": "The shortest distance between an atom of the substrate and one of the film.", "interface_dipole_eV": "How far joining raises the film's levels against the substrate's, from where a common vacuum level puts them."}, "search": ["the learned potential PET-MAD, with D3's dispersion, relaxed 32 placings, and has a work of separation of 1.57 J/m² for this one", "SrZn₂P₂ ends, before relaxing and in one cell of its face, in Zn, SrP at 0.8 Å, P at 1.1 Å, Zn at 1.9 Å", "TiAl ends, before relaxing and in one cell of its face, in TiAl, TiAl at 2.0 Å", "TiAl's (110) is (100) on the fcc-like axes that are often used for it"], "other_endings": [], "bonding": "shortest distance across 2.43 Å (Al–Zn, the film's atom first); contacts within 1.17 times their covalent radii and 0.7 Å of both atoms' shortest: Al–Zn 4.7 per nm² at 2.43–2.81 Å, Ti–Zn 6.2 per nm² at 2.56–3.11 Å, Ti–P 6.2 per nm² at 2.61–3.07 Å, Al–Sr 4.7 per nm² at 3.06–3.54 Å, Ti–Sr 1.6 per nm² at 3.48 Å", "structure": {"cell_A": [[4.068, 0.0, 0.0], [0.0, 15.815, 0.0], [0.0, 0.0, 46.08]], "symbols": "Zn P Sr P Zn Zn P Sr P Zn Zn P Sr P Zn Zn P Sr P Zn Zn P Sr P Zn Zn P Sr P Zn Zn P Sr P Zn Zn P Sr P Zn Zn P Sr P Zn Zn P Sr P Zn Zn P Sr P Zn Zn P Sr P Zn Zn P Sr P Zn Zn P Sr P Zn Ti Al Ti Al Ti Al Ti Al Ti Al Ti Al Ti Al Ti Al Ti Al Ti Al Ti Al Ti Al Ti Al Ti Al Ti Al Ti Al Ti Al Ti Al Ti Al Ti Al Ti Al Ti Al Ti Al Ti Al", "substrate_atoms": 70, "positions_from_the_learned_potential_A": [[4.07, 2.96, 7.12], [2.03, 4.12, 7.3], [4.06, 6.36, 7.45], [4.06, 0.69, 7.66], [2.03, 1.74, 8.55], [2.03, 4.53, 9.73], [4.07, 5.69, 10.45], [4.06, 0.04, 10.67], [2.03, 2.31, 10.88], [0.0, 3.45, 11.59], [4.07, 6.15, 12.87], [2.03, 7.27, 13.63], [2.03, 1.63, 13.81], [4.07, 3.9, 13.99], [2.03, 5.02, 14.74], [2.03, 7.72, 16.03], [2.03, 0.93, 16.78], [0.0, 3.2, 16.96], [2.03, 5.47, 17.14], [0.0, 6.59, 17.9], [2.03, 1.38, 19.18], [0.0, 2.5, 19.93], [2.03, 4.77, 20.12], [4.07, 7.04, 20.3], [0.0, 0.25, 21.05], [0.0, 2.93, 22.31], [2.04, 4.02, 23.12], [0.0, 6.3, 23.24], [4.07, 0.73, 23.48], [2.03, 1.85, 24.27], [2.04, 4.57, 25.49], [0.01, 5.76, 26.24], [0.0, 0.04, 26.32], [2.04, 2.27, 26.91], [0.0, 3.73, 27.26], [2.03, 10.87, 7.12], [4.07, 12.03, 7.3], [2.03, 14.27, 7.45], [2.03, 8.6, 7.66], [4.07, 9.64, 8.55], [0.0, 12.44, 9.73], [2.03, 13.6, 10.45], [2.03, 7.95, 10.67], [4.07, 10.22, 10.88], [2.03, 11.36, 11.59], [2.03, 14.05, 12.87], [0.0, 15.17, 13.63], [0.0, 9.54, 13.81], [2.03, 11.81, 13.99], [0.0, 12.93, 14.74], [4.07, 15.62, 16.03], [0.0, 8.84, 16.78], [2.03, 11.11, 16.96], [4.07, 13.38, 17.14], [2.03, 14.5, 17.9], [4.07, 9.29, 19.18], [2.03, 10.41, 19.93], [0.0, 12.68, 20.12], [2.03, 14.95, 20.3], [2.03, 8.16, 21.05], [2.04, 10.88, 22.32], [0.0, 12.01, 23.15], [2.03, 14.25, 23.32], [2.04, 8.59, 23.36], [0.0, 9.69, 24.04], [0.01, 12.47, 25.56], [2.04, 13.62, 26.55], [2.04, 7.96, 26.24], [0.0, 10.15, 26.4], [2.04, 11.19, 27.06], [0.01, 15.71, 38.96], [2.04, 1.88, 38.96], [0.01, 13.74, 36.99], [2.04, 15.72, 37.02], [0.01, 15.72, 35.02], [2.04, 13.74, 35.02], [0.01, 13.76, 33.07], [2.04, 15.73, 33.01], [0.01, 15.69, 31.0], [2.04, 13.74, 31.05], [0.01, 13.61, 28.94], [2.04, 15.67, 29.16], [0.01, 3.85, 38.96], [2.04, 5.83, 38.96], [0.01, 1.88, 36.99], [2.04, 3.86, 37.02], [0.01, 3.86, 35.02], [2.04, 1.88, 35.02], [0.01, 1.87, 33.03], [2.04, 3.85, 33.03], [0.01, 3.87, 31.04], [2.04, 1.88, 31.02], [0.01, 1.89, 29.02], [2.04, 3.95, 29.16], [0.01, 7.81, 38.96], [2.04, 9.79, 38.96], [0.01, 5.83, 36.99], [2.04, 7.81, 37.02], [0.01, 7.81, 35.02], [2.04, 5.83, 35.02], [0.01, 5.82, 33.07], [2.04, 7.8, 33.07], [0.01, 7.82, 31.14], [2.04, 5.85, 31.06], [0.01, 5.92, 28.96], [2.04, 7.85, 29.31], [0.01, 11.76, 38.96], [2.04, 13.74, 38.96], [0.01, 9.79, 36.99], [2.04, 11.76, 37.02], [0.01, 11.76, 35.02], [2.04, 9.79, 35.02], [0.01, 9.79, 33.11], [2.04, 11.78, 33.07], [0.01, 11.77, 31.15], [2.04, 9.77, 31.14], [0.01, 9.83, 28.98], [2.04, 11.71, 29.41]], "relaxed_positions_A": [[4.07, 2.96, 7.12], [2.03, 4.12, 7.3], [4.06, 6.36, 7.45], [4.06, 0.69, 7.66], [2.03, 1.74, 8.55], [2.03, 4.53, 9.73], [4.07, 5.69, 10.45], [4.06, 0.04, 10.67], [2.03, 2.31, 10.88], [0.0, 3.45, 11.59], [4.07, 6.15, 12.87], [2.03, 7.27, 13.63], [2.03, 1.63, 13.81], [4.07, 3.9, 13.99], [2.03, 5.02, 14.74], [2.03, 7.72, 16.03], [2.03, 0.93, 16.78], [0.0, 3.2, 16.96], [2.03, 5.47, 17.14], [0.0, 6.59, 17.9], [2.03, 1.38, 19.18], [0.0, 2.5, 19.93], [2.03, 4.77, 20.12], [4.07, 7.04, 20.3], [0.0, 0.25, 21.05], [0.0, 2.93, 22.32], [2.04, 4.02, 23.12], [0.0, 6.3, 23.26], [4.07, 0.71, 23.46], [2.04, 1.83, 24.25], [2.04, 4.58, 25.5], [0.0, 5.77, 26.26], [0.0, 0.06, 26.35], [2.04, 2.31, 26.84], [0.0, 3.72, 27.28], [2.03, 10.87, 7.12], [4.07, 12.03, 7.3], [2.03, 14.27, 7.45], [2.03, 8.6, 7.66], [4.07, 9.64, 8.55], [0.0, 12.44, 9.73], [2.03, 13.6, 10.45], [2.03, 7.95, 10.67], [4.07, 10.22, 10.88], [2.03, 11.36, 11.59], [2.03, 14.05, 12.87], [0.0, 15.17, 13.63], [0.0, 9.54, 13.81], [2.03, 11.81, 13.99], [0.0, 12.93, 14.74], [4.07, 15.62, 16.03], [0.0, 8.84, 16.78], [2.03, 11.11, 16.96], [4.07, 13.38, 17.14], [2.03, 14.5, 17.9], [4.07, 9.29, 19.18], [2.03, 10.41, 19.93], [0.0, 12.68, 20.12], [2.03, 14.95, 20.3], [2.03, 8.16, 21.05], [2.04, 10.87, 22.34], [0.0, 12.0, 23.12], [2.04, 14.25, 23.32], [2.04, 8.59, 23.38], [0.0, 9.69, 24.06], [0.0, 12.47, 25.55], [2.04, 13.61, 26.5], [2.04, 7.96, 26.29], [0.0, 10.16, 26.42], [2.04, 11.19, 27.08], [0.0, 15.74, 39.02], [2.04, 1.9, 39.02], [0.01, 13.77, 37.05], [2.04, 15.74, 37.08], [0.01, 15.74, 35.08], [2.04, 13.77, 35.08], [0.01, 13.78, 33.14], [2.04, 15.75, 33.07], [0.01, 15.71, 31.09], [2.04, 13.78, 31.1], [0.01, 13.67, 29.04], [2.04, 15.71, 29.23], [0.0, 3.88, 39.02], [2.04, 5.86, 39.02], [0.01, 1.91, 37.05], [2.04, 3.88, 37.08], [0.01, 3.88, 35.08], [2.04, 1.91, 35.08], [0.01, 1.9, 33.1], [2.04, 3.87, 33.08], [0.01, 3.9, 31.12], [2.04, 1.91, 31.06], [0.01, 1.92, 29.1], [2.04, 3.96, 29.21], [0.0, 7.83, 39.02], [2.04, 9.81, 39.02], [0.01, 5.86, 37.05], [2.04, 7.84, 37.08], [0.01, 7.84, 35.08], [2.04, 5.86, 35.08], [0.01, 5.85, 33.13], [2.04, 7.82, 33.12], [0.01, 7.85, 31.19], [2.04, 5.87, 31.1], [0.01, 5.91, 29.03], [2.04, 7.87, 29.35], [0.0, 11.79, 39.02], [2.04, 13.77, 39.02], [0.01, 9.81, 37.05], [2.04, 11.79, 37.08], [0.01, 11.79, 35.08], [2.04, 9.81, 35.08], [0.01, 9.81, 33.17], [2.04, 11.8, 33.12], [0.01, 11.79, 31.2], [2.04, 9.8, 31.17], [0.01, 9.86, 29.01], [2.04, 11.74, 29.45]], "largest_force_eV_per_A": 0.029}, "run_times": ["structure search with the learned potential PET-MAD and D3 (118 atoms): 123 s on 16 vCPUs (AMD EPYC).", "r²SCAN+rVV10 potentials and edges of a bulk crystal in our DFT code (5 atoms): 5 s on 16 vCPUs (AMD EPYC).", "HSE06 band edges of a bulk crystal in our DFT code (5 atoms): 10 s on 16 vCPUs (Intel Xeon).", "r²SCAN+rVV10 relaxation of a slab in our DFT code, 3 runs (48 to 118 atoms): 56 to 339 s each on 16 vCPUs (AMD EPYC, Intel Xeon).", "r²SCAN+rVV10 single point of a slab in our DFT code, 3 runs (48 to 118 atoms): 27 to 282 s each on 16 vCPUs (Intel Xeon)."]}